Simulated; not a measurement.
{"property": "energy of slip along a plane", "host": "InN", "host_structure": "wurtzite", "slip": "slip by 1/3[-1 2 -1 0] on (1 0 -1 0)", "series": ["The slip by 1/3[-1 2 -1 0] on (1 0 -1 0) in wurtzite crystals", "Slip in wurtzite InN"], "definition": "It's the generalised stacking-fault energy: the excess over the perfect crystal, for each unit of area, as the crystal above a plane slips on that below. Its highest value is the unstable fault energy, and isn't a dislocation's Peierls barrier. On the straight path the atoms and the cell relax only along the normal. Its second half mirrors its first. No atom relaxes along the vector, and the plane keeps its smallest cell, so a lower route may exist. Where the plane has unlike gaps between its layers of atoms, the curve is for one of them, which the structure shows.", "method": "r²SCAN, with plane waves and PAW, in a leaning periodic cell of 28 atoms with no vacuum, and one slip plane in its 22 Å. The learned potential PET-MAD mapped 143 shifts, up to 1.2 Å to either side of the straight path. It found no route over 4% lower, and r²SCAN's top fell by under 2% when it was shaken and freed sideways. The plane waves faded out smoothly about a cutoff of 510 eV, with Gaussian smearing of 0.05 eV, and energies are taken to zero width. It was relaxed on 8×5×1 k-points, and its energy is on 13×8×1. The DFT code's search for lower electronic states ran on each final structure, and included magnetic ones. HSE06, PBEsol and LDA repeated the highest points as single points on r²SCAN's structures, at 480, 480 and 480 eV. The structures were scaled by 0.998 for PBEsol and 0.988 for LDA, which brings the pure host to that functional's own volume. HSE06 took the coarser mesh, and its energies add r²SCAN's change from that to the finer one. There is no spin–orbit coupling, and no vibration or temperature. Neighbours are listed out to 2.64 Å, or to 1.22 times the nearest one's distance if that is more.", "known_errors": "The energy of slip hasn't been checked against measurements. Cells half as long again moved six curves' tops by 0.3% on average. A search on a wider grid, with about four times the points, found no lower unbroken path for any of 20 curves drawn at random.", "doubts": ["Some of these results are doubtful; see the notes after them."], "geometry_r2SCAN": {"vector_in_the_printed_cells_ang": [-3.548, 0.0, 0.0], "its_length_ang": 3.548, "gap_between_the_atomic_planes_ang": 2.048}, "straight_path": {"highest_energy_mJ_per_m2": {"r2SCAN": 1496, "HSE06": 1637, "PBEsol": 1409, "LDA": 1480}, "agreement": "The methods agree on the sign. They span 228, or 15% of their mean size.", "its_share_of_the_vector": 0.5, "steepest_slope_r2SCAN_GPa": 13.88, "curve_r2SCAN": {"share_of_the_vector": [0.083, 0.167, 0.25, 0.333, 0.417, 0.5], "energy_mJ_per_m2": [66.4, 274, 606, 1009, 1358, 1496], "restoring_stress_GPa": [4.7, 9.27, 12.93, 13.61, 8.98, 0.0], "expansion_along_the_normal_ang": [0.0, 0.01, 0.02, 0.05, 0.08, 0.1], "gap_on_the_mesh_eV": [0.86, 0.83, 0.78, 0.72, 0.65, 0.62], "shortest_distance_across_the_plane_ang": ["N–In 2.17", "N–In 2.20", "In–N 2.26", "In–N 2.37", "N–In 2.53", "In–N 2.72"]}, "at_the_highest_point_r2SCAN": {"on_the_coarser_mesh_mJ_per_m2": 1499, "nearest_inequivalent_atoms": [{"element": "In", "height_ang": -1.06, "neighbours_ang": "1 N at 2.172, 2 N at 2.194", "bader_charge_e": 1.53}, {"element": "N", "height_ang": -0.97, "neighbours_ang": "1 In at 2.172, 2 In at 2.231", "bader_charge_e": -1.52}, {"element": "N", "height_ang": 0.89, "neighbours_ang": "1 In at 2.172, 2 In at 2.231", "bader_charge_e": -1.52}, {"element": "In", "height_ang": 0.97, "neighbours_ang": "1 N at 2.172, 2 N at 2.194", "bader_charge_e": 1.53}, {"element": "In", "height_ang": 2.05, "neighbours_ang": "1 N at 2.159, 1 N at 2.171, 2 N at 2.231", "bader_charge_e": 1.5}, {"element": "N", "height_ang": 2.06, "neighbours_ang": "1 In at 2.154, 1 In at 2.171, 2 In at 2.194", "bader_charge_e": -1.51}], "cell_ang": [[3.548, 0.0, 0.0], [0.0, 5.722, 0.0], [0.0, 0.0, 21.608]], "atoms_ang": ["In 0.000 0.007 0.969", "N 0.000 3.558 0.963", "In 1.774 2.868 1.987", "N 1.774 0.697 1.995", "In 1.774 0.007 4.044", "N 1.774 3.558 4.032", "In 0.000 2.868 5.061", "N 0.000 0.697 5.071", "In 0.000 0.007 7.117", "N 0.000 3.558 7.101", "In 1.774 2.868 8.193", "N 1.774 0.697 8.281", "In 0.000 0.007 10.226", "N 0.000 3.558 10.139", "In 1.774 2.868 11.302", "N 1.774 0.697 11.318", "In 1.774 0.007 13.359", "N 1.774 3.558 13.348", "In 0.000 2.868 14.376", "N 0.000 0.697 14.387", "In 0.000 0.007 16.432", "N 0.000 3.558 16.424", "In 1.774 2.868 17.450", "N 1.774 0.697 17.456", "In 1.774 0.007 19.504", "N 1.774 3.558 19.498", "In 0.000 2.868 20.523", "N 0.000 0.697 20.528"]}}, "perfect_crystal_r2SCAN": {"space_group": "P6_3mc (186)", "unstrained_cell_to_which_the_indices_refer": {"a_ang": 3.548, "b_ang": 3.548, "c_ang": 5.722, "alpha": 90.0, "beta": 90.0, "gamma": 120.0}, "bulk_modulus_at_fixed_shape_and_sites_GPa": 140, "unstrained_gap_eV": 0.08, "atoms": [{"element": "In", "neighbours_ang": "3 N at 2.161, 1 N at 2.171", "bader_charge_e": 1.55}, {"element": "N", "neighbours_ang": "3 In at 2.161, 1 In at 2.171", "bader_charge_e": -1.55}]}, "notes_on_the_results": {"doubts": ["In HSE06 the DFT code warned of gap_may_close. That is a numerical caution on a cell with little or no gap, and not a finding."]}, "run_times": ["r²SCAN relaxation of the perfect crystal, in the DFT code (4 atoms): 14 s on 8 vCPUs (AMD EPYC).", "a search of paths of slip on the learned potential PET-MAD (16 atoms): 24 s on 16 vCPUs (AMD EPYC).", "r²SCAN single points of the perfect crystal, in the DFT code (28 atoms): 183 s on 8 vCPUs (Intel Xeon).", "r²SCAN relaxations and single points along a slip, in the DFT code, 7 runs (28 atoms): 63 to 161 s each on 16 vCPUs (AMD EPYC, AMD EPYC 9755, Intel Xeon).", "HSE06 single points on r²SCAN's structures, in the DFT code (28 atoms): 484 s on 16 vCPUs (Intel Xeon 6975P-C).", "PBEsol search for the perfect crystal's volume, in the DFT code (4 atoms): 5 s on 8 vCPUs (AMD EPYC).", "PBEsol single points on r²SCAN's structures, in the DFT code (28 atoms): 155 s on 16 vCPUs (Intel Xeon Platinum 8488C).", "LDA search for the perfect crystal's volume, in the DFT code (4 atoms): 6 s on 8 vCPUs (AMD EPYC).", "LDA single points on r²SCAN's structures, in the DFT code (28 atoms): 113 s on 16 vCPUs (Intel Xeon 6975P-C)."]}